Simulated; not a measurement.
{"material": "I4/mmm WSi₂(101) on P2₁/c Ba₂TiO₄(010)", "family": "metals on semiconductors and insulators", "design": {"substrate": "Ba2TiO4", "film": "WSi2", "fit": 1}, "method": "One abrupt interface between two stoichiometric slabs in vacuum, at 0 K, with the film strained to the substrate. Indices are on the axes of each space group's standard setting. Each crystal was relaxed beforehand in r²SCAN+rVV10 in VASP. The learned potential PET-MAD ranked its faces and endings, and with D3 chose the arrangement, and but for magnetic metals and some other magnets set the film's thinning and inner displacements and each slab's far face, which DFT holds as they are. r²SCAN+rVV10 in our DFT code (PAW, 480 eV, dipole correction) relaxed up to 6 Å on each side of the interface, and the same atoms of each slab alone, for up to three pairs of endings. The values are those of the pair with the highest work of separation less the cost of its two cuts, which is the potential's less what the bare slabs gain in DFT. Band edges are those of the unstrained bulk crystals in HSE06, plus any spin–orbit shift from r²SCAN in VASP, lined up by the atoms' potentials in each slab's middle, and followed to the interface along any field there.", "check_against_measurements": {"summary": "The barriers were compared with published measurements on 249 pairs, whatever face was measured and with a pair's two barriers related by its measured gap, and were 0.45 eV off for electrons and 0.53 for holes (root mean square), with the largest misses on wide gaps. Their differences between two substrates under one metal beat predicting none, though for electrons only narrowly without the gaps of over 5 eV, but those between two metals on one substrate didn't: they were 0.44 eV off against 0.38, though 70% of those measured at 0.2 eV or more had the right sign. The works were compared with those of 62 pairs, mostly from liquid drops on ceramics or glass and then raised by 28% (the median by which the solid metals' calculated surface energies exceed their liquids' measured surface tensions), and were 0.76 J/m² too high on average, most of all on nitrides, SiC and diamond, and their differences were worse than predicting none (1.04 against 0.54 J/m²). The dipole is unchecked. Where two metals' barriers were calculated to differ by 0.65 eV or more, the measured difference was typically a third of that, so a ranking of metals is the calculation's, and may not hold in real contacts. The 25 electron barriers that were calculated at 0.6 eV or less, with 1.5 eV or more for holes, were 0.5 eV too low on average. About a fifth of the library was added after this comparison: most of its magnets, ordered alloys and semimetals, every crystal of over 24 atoms, and those with Pr, Nd or a noble gas. Eleven electron barriers with those metals, seven of them Cr's, were then 0.77 eV off, or 0.43 without Cr on BN, which was 2.2 eV too low. Three more were stopped unfinished.", "properties": {"electron barrier": {"bar": "missed, with an error in a change of substrate of 0.63 eV, against a bar of 0.40 and 1.31 for predicting no change", "least_change_taken_as_resolved": "0.65 eV"}, "hole barrier": {"bar": "missed, with an error in a change of substrate of 0.80 eV, against a bar of 0.40 and 1.71 for predicting no change", "least_change_taken_as_resolved": "0.8 eV"}}, "failed": {"a barrier's change between two metals on one substrate": "an error of 0.44 eV, against a bar of 0.40 and 0.38 for predicting no change", "work of separation": "an error in a change of 1.04 J/m², against a bar of 0.45 and 0.54 for predicting no change"}}, "known_limit": "Against measurements of liquid metals on crystals with a gap, this method's works of separation did worse than predicting no change. They are those of ideal, clean faces, and can be many times the measured ones, above all on diamond, SiC and nitrides.", "warnings": ["Only those faces of Ba₂TiO₄ that have small cells were tried, so it may have one of lower energy.", "Nothing tests how far the two crystals would react in time, or whether this interface could be grown. Other faces, endings or oxygen contents can give very different values."], "caution": "Some of these results are doubtful; see the notes after them.", "substrate": {"formula": "Ba2TiO4", "space_group": "P2_1/c", "lattice_lengths_A": [6.095, 7.654, 11.82], "face": "(010)", "cells_in_the_ending": 1, "outer_planes_before_relaxing": "BaO, BaO₂ at 1.4 Å, TiO at 1.8 Å, TiO at 2.2 Å (the cut goes through a plane of Ba₂O₂, and leaves it partly filled, with BaO)", "on_the_relaxed_bare_face": "each element's outermost atom lies at a depth of 0.0 Å for O, 0.1 Å for Ba and 1.6 Å for Ti", "hse06_gap_eV": 5.76, "r2scan_rvv10_gap_without_spin_orbit_coupling_eV": 4.77, "spin_orbit_coupling_included": true, "bare_ionisation_energy_eV": 5.32, "bare_electron_affinity_eV": -0.45}, "film": {"formula": "WSi2", "space_group": "I4/mmm", "lattice_lengths_A": [3.204, 3.204, 7.795], "face": "(101)", "cells_in_the_ending": 1, "outer_planes_before_relaxing": "Si, W at 1.0 Å, Si at 2.0 Å, Si at 3.0 Å", "on_the_relaxed_bare_face": "each element's outermost atom lies at a depth of 0.0 Å for Si and 1.0 Å for W", "note": "The lattice lengths are the unstrained crystal's, and the bare levels the strained film's.", "bare_work_function_eV": 5.18}, "fit": "5 cells of WSi₂(101) on 1 of Ba₂TiO₄(010), with [1-3-1] along [100], in 63.9 Å² and 130 atoms; the film is strained by −0.7% and −4.7% in the plane and +1.7% along its normal", "values": {"electron_barrier_eV": 3.14, "hole_barrier_eV": 2.63, "work_of_separation_J_per_m2": 0.95, "shortest_distance_across_A": 1.67, "interface_dipole_eV": 2.48}, "standard_errors": {}, "definitions": {"electron_barrier_eV": "The substrate's conduction edge less the Fermi level.", "hole_barrier_eV": "The Fermi level less the substrate's valence edge.", "work_of_separation_J_per_m2": "The energy to part the interface into two relaxed slabs, with the film still strained.", "shortest_distance_across_A": "The shortest distance between an atom of the substrate and one of the film.", "interface_dipole_eV": "How far joining raises the film's levels against the substrate's, from where a common vacuum level puts them."}, "search": ["the learned potential PET-MAD, with D3's dispersion, relaxed 32 placings, and has a work of separation of 0.96 J/m² for this one", "Ba₂TiO₄ ends, before relaxing and in one cell of its face, in BaO, BaO₂ at 1.4 Å, TiO at 1.8 Å, TiO at 2.2 Å (the cut goes through a plane of Ba₂O₂, and leaves it partly filled, with BaO)", "WSi₂ ends, before relaxing and in one cell of its face, in Si, W at 1.0 Å, Si at 2.0 Å, Si at 3.0 Å"], "other_endings": [], "bonding": "shortest distance across 1.67 Å (Si–O, the film's atom first); contacts within 1.17 times their covalent radii and 0.7 Å of both atoms' shortest: Si–O 1.6 per nm² at 1.67 Å, Si–Ba 4.7 per nm² at 3.24–3.55 Å, W–Ba 3.1 per nm² at 3.78–3.79 Å", "structure": {"cell_A": [[6.096, 0.0, 0.0], [-0.626, 10.478, 0.0], [0.0, 0.0, 46.08]], "symbols": "O Ba Ba O O Ti O O Ti O O Ba O Ba Ba O Ba O O Ti O O Ti O O Ba O Ba Ba O Ba O O Ti O O Ti O O Ba O Ba Ba O Ba O O Ti O O Ti O O Ba O Ba Ba O Ba O O Ti O O Ti O O Ba Ba O Si W Si Si W Si Si W Si Si W Si Si W Si Si W Si Si W Si Si W Si Si W Si Si W Si Si W Si Si W Si Si W Si Si W Si Si W Si Si W Si Si W Si Si W Si Si W Si Si W Si", "substrate_atoms": 70, "positions_from_the_learned_potential_A": [[0.39, 10.22, 7.01], [1.24, 2.2, 7.09], [1.26, 6.39, 8.2], [2.53, 4.06, 8.27], [4.89, 5.83, 8.42], [0.96, 9.76, 8.63], [5.38, 2.82, 8.51], [2.45, 8.73, 8.86], [4.25, 4.24, 8.93], [2.01, 0.94, 9.33], [-0.35, 9.04, 9.67], [4.63, 0.5, 9.55], [1.39, 5.98, 10.65], [1.42, 3.17, 10.75], [4.06, 7.26, 10.61], [4.08, 4.38, 10.73], [0.89, 9.66, 11.97], [5.98, 1.44, 12.06], [3.54, 9.71, 12.11], [1.1, 6.11, 12.42], [3.05, 1.96, 12.53], [-0.31, 7.2, 12.76], [4.46, 0.87, 12.87], [0.79, 4.47, 13.18], [2.63, 6.69, 13.22], [4.2, 4.45, 13.35], [0.73, 9.77, 14.48], [1.25, 2.08, 14.56], [4.22, 8.4, 14.56], [4.74, 0.71, 14.64], [1.27, 6.03, 15.76], [2.84, 3.79, 15.9], [4.68, 6.01, 15.94], [1.01, 9.61, 16.25], [5.78, 3.28, 16.35], [2.42, 8.52, 16.59], [4.37, 4.37, 16.7], [1.94, 0.77, 17.0], [-0.52, 9.03, 17.05], [4.63, 0.79, 17.18], [1.38, 5.95, 18.3], [1.48, 3.16, 18.38], [3.99, 7.32, 18.39], [4.09, 4.53, 18.47], [0.84, 9.69, 19.59], [5.99, 1.45, 19.73], [3.53, 9.71, 19.77], [1.1, 6.11, 20.07], [3.05, 1.96, 20.18], [-0.31, 7.19, 20.41], [4.47, 0.88, 20.53], [0.78, 4.48, 20.85], [2.63, 6.64, 20.9], [4.23, 4.39, 21.01], [0.75, 9.68, 22.1], [1.31, 1.99, 22.34], [4.13, 8.43, 22.17], [4.77, 0.8, 22.29], [1.26, 5.75, 23.35], [3.01, 3.79, 23.51], [4.72, 6.05, 23.67], [0.93, 9.48, 23.89], [5.81, 3.46, 24.08], [2.09, 8.07, 24.19], [4.38, 4.45, 24.45], [2.17, 0.59, 24.41], [5.3, 9.27, 24.48], [4.59, 1.06, 24.88], [4.04, 7.57, 25.8], [4.06, 4.87, 26.27], [3.47, 5.92, 39.07], [4.96, 4.1, 38.07], [2.67, 4.39, 37.15], [2.71, 6.77, 36.15], [4.21, 4.97, 35.11], [1.92, 5.26, 34.13], [3.43, 3.48, 33.12], [3.45, 5.87, 32.14], [4.94, 4.07, 31.07], [2.67, 4.36, 30.05], [0.39, 4.66, 29.16], [4.17, 4.85, 27.96], [1.16, 3.82, 39.07], [2.64, 2.0, 38.07], [0.36, 2.29, 37.15], [0.4, 4.68, 36.15], [1.9, 2.87, 35.11], [5.7, 3.17, 34.13], [1.11, 1.38, 33.13], [1.13, 3.78, 32.14], [2.63, 1.98, 31.11], [0.36, 2.28, 30.1], [4.15, 2.54, 29.18], [1.87, 2.82, 28.15], [2.0, 10.11, 39.07], [3.49, 8.29, 38.07], [1.2, 8.58, 37.15], [1.87, 0.49, 36.15], [2.74, 9.16, 35.11], [0.45, 9.46, 34.13], [1.96, 7.66, 33.12], [1.98, 10.06, 32.15], [3.48, 8.25, 31.11], [1.2, 8.54, 30.13], [5.02, 8.85, 29.19], [2.69, 9.16, 28.25], [4.94, 1.72, 39.07], [-0.29, 10.38, 38.07], [4.14, 0.2, 37.15], [4.18, 2.58, 36.15], [5.68, 0.78, 35.11], [3.39, 1.07, 34.13], [4.27, 9.76, 33.13], [4.92, 1.68, 32.14], [-0.31, 10.35, 31.12], [4.15, 0.17, 30.13], [1.85, 0.47, 29.21], [5.67, 0.74, 28.21], [-0.31, 8.01, 39.07], [1.18, 6.19, 38.07], [4.98, 6.48, 37.15], [5.03, 8.87, 36.15], [0.43, 7.06, 35.11], [4.23, 7.36, 34.13], [5.74, 5.57, 33.12], [-0.33, 7.96, 32.14], [1.17, 6.15, 31.1], [5.0, 6.45, 30.07], [2.71, 6.75, 29.19], [0.46, 7.06, 28.18]], "relaxed_positions_A": [[0.39, 10.22, 7.01], [1.24, 2.2, 7.09], [1.26, 6.39, 8.2], [2.53, 4.06, 8.27], [4.89, 5.83, 8.42], [0.96, 9.76, 8.63], [5.38, 2.82, 8.51], [2.45, 8.73, 8.86], [4.25, 4.24, 8.93], [2.01, 0.94, 9.33], [-0.35, 9.04, 9.67], [4.63, 0.5, 9.55], [1.39, 5.98, 10.65], [1.42, 3.17, 10.75], [4.06, 7.26, 10.61], [4.08, 4.38, 10.73], [0.89, 9.66, 11.97], [5.98, 1.44, 12.06], [3.54, 9.71, 12.11], [1.1, 6.11, 12.42], [3.05, 1.96, 12.53], [-0.31, 7.2, 12.76], [4.46, 0.87, 12.87], [0.79, 4.47, 13.18], [2.63, 6.69, 13.22], [4.2, 4.45, 13.35], [0.73, 9.77, 14.48], [1.25, 2.08, 14.56], [4.22, 8.4, 14.56], [4.74, 0.71, 14.64], [1.27, 6.03, 15.76], [2.84, 3.79, 15.9], [4.68, 6.01, 15.94], [1.01, 9.61, 16.25], [5.78, 3.28, 16.35], [2.42, 8.52, 16.59], [4.37, 4.37, 16.7], [1.94, 0.77, 17.0], [-0.52, 9.03, 17.05], [4.63, 0.79, 17.18], [1.38, 5.95, 18.3], [1.48, 3.16, 18.38], [3.99, 7.32, 18.39], [4.09, 4.53, 18.47], [0.84, 9.69, 19.59], [5.99, 1.45, 19.73], [3.53, 9.71, 19.77], [1.1, 6.11, 20.07], [3.05, 1.96, 20.18], [-0.32, 7.18, 20.42], [4.47, 0.88, 20.52], [0.8, 4.48, 20.86], [2.63, 6.64, 20.89], [4.23, 4.4, 21.0], [0.76, 9.69, 22.11], [1.32, 1.98, 22.31], [4.13, 8.44, 22.16], [4.76, 0.8, 22.28], [1.28, 5.74, 23.34], [3.03, 3.78, 23.51], [4.73, 6.04, 23.67], [0.93, 9.48, 23.9], [5.82, 3.46, 24.07], [2.1, 8.07, 24.19], [4.4, 4.44, 24.44], [2.16, 0.6, 24.43], [5.3, 9.27, 24.48], [4.6, 1.06, 24.84], [4.04, 7.57, 25.76], [4.06, 4.88, 26.29], [3.48, 5.9, 39.1], [4.96, 4.08, 38.1], [2.68, 4.37, 37.18], [2.72, 6.76, 36.18], [4.22, 4.95, 35.14], [1.93, 5.25, 34.16], [3.43, 3.47, 33.14], [3.45, 5.86, 32.15], [4.94, 4.07, 31.09], [2.69, 4.37, 30.03], [0.4, 4.65, 29.16], [4.2, 4.82, 27.95], [1.17, 3.81, 39.1], [2.65, 1.99, 38.1], [0.36, 2.28, 37.18], [0.41, 4.66, 36.18], [1.9, 2.86, 35.14], [5.71, 3.15, 34.16], [1.12, 1.37, 33.14], [1.14, 3.77, 32.15], [2.63, 1.98, 31.12], [0.36, 2.28, 30.09], [4.17, 2.53, 29.18], [1.88, 2.79, 28.16], [2.01, 10.09, 39.1], [3.49, 8.27, 38.1], [1.21, 8.57, 37.18], [1.88, 0.47, 36.18], [2.75, 9.14, 35.14], [0.46, 9.44, 34.16], [1.96, 7.65, 33.14], [1.99, 10.06, 32.16], [3.48, 8.25, 31.13], [1.2, 8.55, 30.11], [5.02, 8.85, 29.2], [2.69, 9.14, 28.25], [4.95, 1.71, 39.1], [-0.29, 10.37, 38.1], [4.15, 0.18, 37.18], [4.19, 2.57, 36.18], [5.69, 0.76, 35.14], [3.4, 1.06, 34.16], [4.28, 9.75, 33.15], [4.92, 1.67, 32.15], [-0.31, 10.35, 31.13], [4.15, 0.18, 30.1], [1.86, 0.46, 29.22], [5.69, 0.73, 28.19], [-0.3, 8.0, 39.1], [1.18, 6.18, 38.1], [4.99, 6.47, 37.18], [5.03, 8.86, 36.18], [0.43, 7.05, 35.14], [4.24, 7.35, 34.16], [5.74, 5.56, 33.14], [-0.33, 7.95, 32.15], [1.16, 6.15, 31.11], [4.99, 6.45, 30.06], [2.7, 6.75, 29.2], [0.45, 7.03, 28.19]], "largest_force_eV_per_A": 0.041}, "notes_on_the_results": {"warnings": ["Ba₂TiO₄'s bare levels, and so the dipole, are those of its partly filled plane, and may be far from a real surface's. So may the line-up, where the crystals hardly bond."]}, "run_times": ["structure search with the learned potential PET-MAD and D3 (130 atoms): 224 s on 16 vCPUs (AMD EPYC).", "r²SCAN+rVV10 potentials and edges of a bulk crystal in our DFT code (28 atoms): 15 s on 16 vCPUs (AMD EPYC).", "HSE06 band edges of a bulk crystal in our DFT code (28 atoms): 9 s on 60 vCPUs (AMD EPYC).", "r²SCAN+rVV10 relaxation of a slab in our DFT code, 3 runs (60 to 130 atoms): 66 to 461 s each on 16 vCPUs (AMD EPYC).", "r²SCAN+rVV10 single point of a slab in our DFT code, 3 runs (60 to 130 atoms): 43 to 340 s each on 16 vCPUs (AMD EPYC)."]}